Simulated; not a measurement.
{"material": "Fd-3m YPt₂(111) on Fddd Ag₂SeO₄(001)", "family": "metals on semiconductors and insulators", "design": {"substrate": "Ag2SeO4", "film": "YPt2", "fit": 1}, "method": "One abrupt interface between two stoichiometric slabs in vacuum, at 0 K, with the film strained to the substrate. Indices are on the axes of each space group's standard setting. Each crystal was relaxed beforehand in r²SCAN+rVV10 in VASP. The learned potential PET-MAD ranked its faces and endings, and with D3 chose the arrangement, and but for magnetic metals and some other magnets set the film's thinning and inner displacements and each slab's far face, which DFT holds as they are. r²SCAN+rVV10 in our DFT code (PAW, 480 eV, dipole correction) relaxed up to 6 Å on each side of the interface, and the same atoms of each slab alone, for up to three pairs of endings. The values are those of the pair with the highest work of separation less the cost of its two cuts, which is the potential's less what the bare slabs gain in DFT. Band edges are those of the unstrained bulk crystals in HSE06, plus any spin–orbit shift from r²SCAN in VASP, lined up by the atoms' potentials in each slab's middle, and followed to the interface along any field there.", "check_against_measurements": {"summary": "The barriers were compared with published measurements on 249 pairs, whatever face was measured and with a pair's two barriers related by its measured gap, and were 0.45 eV off for electrons and 0.53 for holes (root mean square), with the largest misses on wide gaps. Their differences between two substrates under one metal beat predicting none, though for electrons only narrowly without the gaps of over 5 eV, but those between two metals on one substrate didn't: they were 0.44 eV off against 0.38, though 70% of those measured at 0.2 eV or more had the right sign. The works were compared with those of 62 pairs, mostly from liquid drops on ceramics or glass and then raised by 28% (the median by which the solid metals' calculated surface energies exceed their liquids' measured surface tensions), and were 0.76 J/m² too high on average, most of all on nitrides, SiC and diamond, and their differences were worse than predicting none (1.04 against 0.54 J/m²). The dipole is unchecked. Where two metals' barriers were calculated to differ by 0.65 eV or more, the measured difference was typically a third of that, so a ranking of metals is the calculation's, and may not hold in real contacts. The 25 electron barriers that were calculated at 0.6 eV or less, with 1.5 eV or more for holes, were 0.5 eV too low on average. About a fifth of the library was added after this comparison: most of its magnets, ordered alloys and semimetals, every crystal of over 24 atoms, and those with Pr, Nd or a noble gas. Eleven electron barriers with those metals, seven of them Cr's, were then 0.77 eV off, or 0.43 without Cr on BN, which was 2.2 eV too low. Three more were stopped unfinished.", "properties": {"electron barrier": {"bar": "missed, with an error in a change of substrate of 0.63 eV, against a bar of 0.40 and 1.31 for predicting no change", "least_change_taken_as_resolved": "0.65 eV"}, "hole barrier": {"bar": "missed, with an error in a change of substrate of 0.80 eV, against a bar of 0.40 and 1.71 for predicting no change", "least_change_taken_as_resolved": "0.8 eV"}}, "failed": {"a barrier's change between two metals on one substrate": "an error of 0.44 eV, against a bar of 0.40 and 0.38 for predicting no change", "work of separation": "an error in a change of 1.04 J/m², against a bar of 0.45 and 0.54 for predicting no change"}}, "known_limit": "Against measurements of liquid metals on crystals with a gap, this method's works of separation did worse than predicting no change. They are those of ideal, clean faces, and can be many times the measured ones, above all on diamond, SiC and nitrides. Our DFT code often warns that a k-mesh, which is shifted off Γ, lacks the crystal's symmetry. For 107 bulk crystals with that warning, the HSE06 gaps were within 0.1 eV of VASP's. Its effect on the slabs is untested.", "warnings": ["Nothing tests how far the two crystals would react in time, or whether this interface could be grown. Other faces, endings or oxygen contents can give very different values."], "caution": "Some of these results are doubtful; see the notes after them.", "substrate": {"formula": "Ag2SeO4", "space_group": "Fddd", "lattice_lengths_A": [5.957, 10.39, 12.924], "face": "(001)", "cells_in_the_ending": 1, "outer_planes_before_relaxing": "O₂, Ag₂Se at 1.0 Å, O₂ at 1.9 Å", "on_the_relaxed_bare_face": "each element's outermost atom lies at a depth of 0.0 Å for O, 0.9 Å for Se and 1.0 Å for Ag", "hse06_gap_eV": 2.03, "r2scan_rvv10_gap_without_spin_orbit_coupling_eV": 0.72, "spin_orbit_coupling_included": true, "bare_ionisation_energy_eV": 7.26, "bare_electron_affinity_eV": 5.22}, "film": {"formula": "YPt2", "space_group": "Fd-3m", "lattice_lengths_A": [7.633, 7.633, 7.633], "face": "(111)", "cells_in_the_ending": 1, "outer_planes_before_relaxing": "Y, Pt at 0.6 Å, Y at 1.1 Å, Pt₃ at 2.8 Å", "on_the_relaxed_bare_face": "each element's outermost atom lies at a depth of 0.0 Å for Y and 0.7 Å for Pt", "note": "The lattice lengths are the unstrained crystal's, and the bare levels the strained film's.", "bare_work_function_eV": 3.59}, "fit": "4 cells of YPt₂(111) on 3 of Ag₂SeO₄(001), with [1-10] along [310], in 92.8 Å² and 219 atoms; the film is strained by −3.7% and −4.4% in the plane and +3.3% along its normal", "values": {"electron_barrier_eV": -0.1, "hole_barrier_eV": 2.13, "work_of_separation_J_per_m2": 4.54, "shortest_distance_across_A": 2.09, "interface_dipole_eV": -1.54}, "standard_errors": {"electron_barrier_eV": 0.2, "hole_barrier_eV": 0.2, "interface_dipole_eV": 0.2}, "definitions": {"electron_barrier_eV": "The substrate's conduction edge less the Fermi level.", "hole_barrier_eV": "The Fermi level less the substrate's valence edge.", "work_of_separation_J_per_m2": "The energy to part the interface into two relaxed slabs, with the film still strained.", "shortest_distance_across_A": "The shortest distance between an atom of the substrate and one of the film.", "interface_dipole_eV": "How far joining raises the film's levels against the substrate's, from where a common vacuum level puts them.", "standard_errors": "Rough allowances for tied endings, a field in a slab, charge in r²SCAN's bands or a semimetal's gap on the k-mesh. They aren't statistical, and leave out the method's own error."}, "search": ["the learned potential PET-MAD, with D3's dispersion, relaxed 30 placings of 3 pairs of endings, and has a work of separation of 3.90 J/m² for this one", "Ag₂SeO₄ ends, before relaxing and in one cell of its face, in O₂, Ag₂Se at 1.0 Å, O₂ at 1.9 Å", "YPt₂ ends, before relaxing and in one cell of its face, in Y, Pt at 0.6 Å, Y at 1.1 Å, Pt₃ at 2.8 Å"], "other_endings": ["in the same DFT with YPt₂ ending in Y, Pt₃ at 1.7 Å, which ranks 2.08 J/m² behind: electron barrier −0.14 eV, hole barrier 2.17 eV, dipole −2.48 eV and work of separation 2.35 J/m², with a bare work function of 2.60 eV for YPt₂ and Y–O nearest across (its joined cell's furthest atom, of O, moved 2.65 Å; less sure, for charge in r²SCAN's own bands, a negative barrier, a rearranged joined cell and the start of a reaction or of mixing)"], "bonding": "shortest distance across 2.09 Å (Y–O, the film's atom first); contacts within 1.17 times their covalent radii and 0.7 Å of both atoms' shortest: Y–O 19.4 per nm² at 2.09–2.53 Å, Pt–O 1.1 per nm² at 2.25 Å, Pt–Se 1.1 per nm² at 2.32 Å, Pt–Ag 5.4 per nm² at 2.74–3.17 Å, Y–Ag 3.2 per nm² at 2.95–2.99 Å", "structure": {"cell_A": [[-8.936, -5.195, 0.0], [8.936, -5.195, 0.0], [0.0, 0.0, 50.4]], "symbols": "O O Ag Ag Se O O O O Ag Ag Se O O O O Ag Ag Se O O O O Ag Ag Se O O O O Ag Ag Se O O O O Ag Ag Se O O O O Ag Ag Se O O O O Ag Ag Se O O O O Ag Ag Se O O O O Ag Ag Se O O O O Ag Ag Se O O O O Ag Ag Se O O O O Ag Ag Se O O O O Ag Ag Se O O O O Ag Ag Se O O O O Ag Ag Se O O O O Ag Ag Se O O O O Ag Ag Se O O O O Ag Ag Se O O O O Ag Ag Se O O O O Ag Ag Se O O Pt Pt Pt Y Pt Y Pt Pt Pt Y Pt Y Pt Pt Pt Y Pt Y Pt Pt Pt Y Pt Y Pt Pt Pt Y Pt Y Pt Pt Pt Y Pt Y Pt Pt Pt Y Pt Y Pt Pt Pt Y Pt Y Pt Pt Pt Y Pt Y Pt Pt Pt Y Pt Y Pt Pt Pt Y Pt Y Pt Pt Pt Y Pt Y", "substrate_atoms": 147, "positions_from_the_learned_potential_A": [[-0.94, -1.01, 7.4], [-2.04, -4.16, 7.41], [-2.9, -1.85, 8.39], [-0.07, -3.32, 8.4], [-2.98, -5.19, 8.3], [2.0, -4.21, 9.25], [3.96, -6.17, 9.24], [-0.55, -3.58, 10.73], [-2.44, -1.61, 10.73], [4.42, -5.93, 11.59], [1.54, -4.46, 11.59], [-1.49, -2.6, 11.67], [-0.55, -1.6, 12.61], [-2.43, -3.59, 12.61], [5.02, -6.19, 13.93], [0.94, -4.2, 13.93], [-0.0, -1.89, 14.89], [-2.98, -3.3, 14.89], [-0.0, -5.2, 14.89], [-0.94, -4.2, 15.84], [6.89, -6.19, 15.84], [-3.53, -3.59, 17.16], [0.55, -1.6, 17.16], [7.45, -5.9, 18.12], [-1.49, -4.49, 18.12], [-4.47, -2.6, 18.12], [5.4, -6.8, 19.07], [0.55, -3.59, 19.07], [-0.94, -0.99, 20.39], [-2.04, -4.2, 20.39], [-2.98, -1.89, 21.35], [0.0, -3.3, 21.35], [-2.98, -5.2, 21.35], [2.04, -4.2, 22.3], [3.91, -6.19, 22.3], [-0.55, -3.59, 23.62], [-2.43, -1.6, 23.62], [4.51, -5.87, 24.5], [1.42, -4.46, 24.5], [-1.54, -2.66, 24.59], [-0.58, -1.71, 25.61], [-2.45, -3.74, 25.44], [5.54, -6.71, 26.79], [1.18, -3.7, 29.0], [-0.49, -1.38, 29.6], [-3.0, -2.65, 29.0], [0.16, -5.02, 29.63], [-1.32, -4.84, 28.85], [6.74, -5.2, 28.65], [-3.92, -6.21, 7.4], [3.92, -4.16, 7.41], [3.05, -1.85, 8.39], [-3.05, -8.52, 8.4], [2.98, -5.19, 8.3], [-0.98, -9.4, 9.25], [0.98, -0.97, 9.24], [5.41, -3.58, 10.73], [-5.42, -6.8, 10.73], [-7.5, -5.93, 11.59], [7.49, -4.46, 11.59], [-4.47, -7.79, 11.67], [-3.53, -6.8, 12.61], [3.53, -3.59, 12.61], [-6.89, -6.19, 13.93], [6.89, -4.2, 13.93], [-2.98, -7.09, 14.89], [2.98, -3.3, 14.89], [5.96, -5.2, 14.89], [5.02, -4.2, 15.84], [-5.02, -6.19, 15.84], [2.43, -3.59, 17.16], [-2.43, -6.8, 17.16], [-4.47, -5.9, 18.12], [4.47, -4.49, 18.12], [1.49, -2.6, 18.12], [2.43, -1.6, 19.07], [-2.43, -8.79, 19.07], [-3.91, -6.19, 20.39], [3.91, -4.2, 20.39], [2.98, -1.89, 21.35], [-2.98, -8.5, 21.35], [2.98, -5.2, 21.35], [-0.94, -9.4, 22.3], [0.94, -0.99, 22.3], [5.4, -3.59, 23.62], [-5.4, -6.8, 23.62], [-7.44, -5.85, 24.54], [7.66, -4.51, 24.52], [-4.45, -7.79, 24.58], [-3.55, -6.76, 25.51], [3.45, -3.54, 25.52], [-6.25, -6.22, 27.81], [6.25, -4.03, 26.34], [-3.19, -7.71, 29.13], [1.27, -2.63, 26.62], [5.67, -5.17, 27.33], [4.3, -4.73, 28.19], [-5.63, -5.05, 30.47], [2.04, -6.21, 7.4], [0.94, -9.36, 7.41], [0.07, -7.04, 8.39], [2.9, -8.52, 8.4], [-0.0, -10.38, 8.3], [-3.96, -4.21, 9.25], [-2.0, -6.17, 9.24], [2.43, -8.78, 10.73], [0.54, -6.8, 10.73], [-1.54, -5.93, 11.59], [-4.42, -4.46, 11.59], [1.49, -7.79, 11.67], [2.43, -6.8, 12.61], [0.55, -8.79, 12.61], [-0.94, -6.19, 13.93], [-5.02, -4.2, 13.93], [2.98, -7.09, 14.89], [0.0, -8.5, 14.89], [-5.96, -5.2, 14.89], [-6.89, -4.2, 15.84], [0.94, -6.19, 15.84], [-0.55, -8.79, 17.16], [3.53, -6.8, 17.16], [1.49, -5.9, 18.12], [-7.45, -4.49, 18.12], [-1.49, -7.79, 18.12], [-0.55, -6.8, 19.07], [-5.4, -3.59, 19.07], [2.04, -6.19, 20.39], [0.94, -9.4, 20.39], [-0.0, -7.09, 21.35], [2.98, -8.5, 21.35], [0.0, 0.0, 21.35], [-3.91, -4.2, 22.3], [-2.04, -6.19, 22.3], [2.43, -8.79, 23.62], [0.55, -6.8, 23.62], [-1.51, -5.98, 24.6], [-4.51, -4.49, 24.56], [1.51, -7.78, 24.59], [2.55, -6.77, 25.45], [0.64, -8.73, 25.61], [0.9, -6.38, 28.87], [-3.86, -5.1, 28.21], [2.14, -5.27, 27.13], [-0.46, -8.82, 29.64], [-5.26, -4.88, 27.28], [-5.96, -3.52, 28.0], [3.22, -5.89, 30.49], [-0.78, -1.23, 43.0], [-0.78, -9.05, 43.0], [-7.5, -5.14, 42.99], [1.45, -2.54, 41.76], [-1.52, -2.55, 40.78], [-0.03, -10.34, 40.28], [-2.26, -3.84, 38.57], [6.67, -6.44, 38.57], [-0.03, -2.54, 38.57], [-0.03, -10.34, 36.92], [1.56, -2.55, 36.32], [-1.56, -2.54, 35.7], [0.67, -9.03, 34.13], [0.73, -1.23, 34.16], [7.4, -5.2, 34.1], [-1.3, -2.47, 32.31], [-8.86, -5.16, 31.8], [2.45, -1.85, 29.81], [-5.24, -3.83, 43.0], [3.69, -6.45, 43.0], [-3.03, -2.54, 42.99], [-3.02, -5.14, 41.76], [-5.99, -5.14, 40.78], [4.44, -7.74, 40.28], [-6.73, -6.44, 38.57], [2.2, -9.04, 38.57], [-4.5, -5.14, 38.57], [4.43, -7.74, 36.92], [-3.05, -5.16, 36.35], [-6.0, -5.14, 35.77], [5.11, -6.43, 34.06], [-3.92, -3.81, 34.18], [2.84, -7.64, 33.65], [-6.04, -5.11, 32.54], [-3.96, -2.64, 31.63], [-3.29, -5.13, 30.4], [3.69, -3.83, 43.0], [-5.24, -6.45, 43.0], [-3.03, -7.74, 42.99], [5.92, -5.14, 41.76], [2.94, -5.14, 40.78], [-4.5, -7.74, 40.28], [2.21, -6.44, 38.57], [2.2, -3.84, 38.57], [4.44, -5.14, 38.57], [-4.5, -7.74, 36.92], [5.89, -5.13, 36.33], [2.96, -5.15, 35.63], [-3.86, -6.44, 34.06], [5.2, -3.83, 34.04], [2.89, -2.63, 33.83], [2.58, -5.09, 32.32], [-4.33, -7.83, 31.62], [5.26, -5.2, 30.41], [-0.78, -6.42, 43.0], [-0.78, -3.86, 43.0], [1.44, -5.14, 42.99], [1.45, -7.74, 41.76], [-1.52, -7.74, 40.78], [-0.03, -5.14, 40.28], [-2.26, -9.04, 38.57], [-2.27, -6.44, 38.57], [-0.03, -7.74, 38.57], [-0.03, -5.14, 36.92], [1.54, -7.73, 36.3], [-1.56, -7.74, 35.68], [0.6, -3.84, 34.19], [0.58, -6.44, 34.16], [-1.66, -5.1, 34.09], [-1.44, -7.84, 32.31], [-0.3, -5.16, 31.9], [2.52, -7.9, 29.95]], "relaxed_positions_A": [[-0.94, -1.01, 7.4], [-2.04, -4.16, 7.41], [-2.9, -1.85, 8.39], [-0.07, -3.32, 8.4], [-2.98, -5.19, 8.3], [2.0, -4.21, 9.25], [3.96, -6.17, 9.24], [-0.55, -3.58, 10.73], [-2.44, -1.61, 10.73], [4.42, -5.93, 11.59], [1.54, -4.46, 11.59], [-1.49, -2.6, 11.67], [-0.55, -1.6, 12.61], [-2.43, -3.59, 12.61], [5.02, -6.19, 13.93], [0.94, -4.2, 13.93], [0.0, -1.89, 14.89], [-2.98, -3.3, 14.89], [0.0, -5.2, 14.89], [-0.94, -4.2, 15.84], [6.89, -6.19, 15.84], [-3.53, -3.59, 17.16], [0.55, -1.6, 17.16], [7.45, -5.9, 18.12], [-1.49, -4.49, 18.12], [-4.47, -2.6, 18.12], [5.4, -6.8, 19.07], [0.55, -3.59, 19.07], [-0.94, -0.99, 20.39], [-2.04, -4.2, 20.39], [-2.98, -1.89, 21.35], [0.0, -3.3, 21.35], [-2.98, -5.2, 21.35], [2.04, -4.2, 22.3], [3.91, -6.19, 22.3], [-0.55, -3.59, 23.62], [-2.43, -1.6, 23.62], [4.33, -5.75, 24.45], [1.61, -4.07, 24.6], [-1.58, -2.66, 24.56], [-0.69, -1.68, 25.61], [-2.51, -3.67, 25.48], [4.85, -5.96, 26.64], [1.83, -3.67, 28.33], [0.8, -2.77, 30.3], [-1.94, -2.75, 29.41], [-0.27, -5.48, 29.45], [-1.75, -6.65, 29.87], [6.79, -5.81, 28.49], [-3.92, -6.21, 7.4], [3.92, -4.16, 7.41], [3.05, -1.85, 8.39], [-3.05, -8.52, 8.4], [2.98, -5.19, 8.3], [-0.98, -9.4, 9.25], [0.98, -0.97, 9.24], [5.41, -3.58, 10.73], [-5.42, -6.8, 10.73], [-7.5, -5.93, 11.59], [7.49, -4.46, 11.59], [-4.47, -7.79, 11.67], [-3.53, -6.8, 12.61], [3.53, -3.59, 12.61], [-6.89, -6.19, 13.93], [6.89, -4.2, 13.93], [-2.98, -7.09, 14.89], [2.98, -3.3, 14.89], [5.96, -5.2, 14.89], [5.02, -4.2, 15.84], [-5.02, -6.19, 15.84], [2.43, -3.59, 17.16], [-2.43, -6.8, 17.16], [-4.47, -5.9, 18.12], [4.47, -4.49, 18.12], [1.49, -2.6, 18.12], [2.43, -1.6, 19.07], [-2.43, -8.79, 19.07], [-3.91, -6.19, 20.39], [3.91, -4.2, 20.39], [2.98, -1.89, 21.35], [-2.98, -8.5, 21.35], [2.98, -5.2, 21.35], [-0.94, -9.4, 22.3], [0.94, -0.99, 22.3], [5.4, -3.59, 23.62], [-5.4, -6.8, 23.62], [-7.49, -6.0, 24.65], [7.6, -4.57, 24.47], [-4.28, -7.61, 24.54], [-3.28, -6.49, 25.2], [3.82, -3.13, 25.83], [-6.56, -5.76, 27.11], [6.79, -3.93, 26.51], [-0.64, -8.71, 29.33], [0.36, -2.81, 27.1], [5.88, -4.94, 27.39], [5.06, -3.99, 28.55], [-5.28, -6.49, 30.08], [2.04, -6.21, 7.4], [0.94, -9.36, 7.41], [0.07, -7.04, 8.39], [2.9, -8.52, 8.4], [-0.0, -10.38, 8.3], [-3.96, -4.21, 9.25], [-2.0, -6.17, 9.24], [2.43, -8.78, 10.73], [0.54, -6.8, 10.73], [-1.54, -5.93, 11.59], [-4.42, -4.46, 11.59], [1.49, -7.79, 11.67], [2.43, -6.8, 12.61], [0.55, -8.79, 12.61], [-0.94, -6.19, 13.93], [-5.02, -4.2, 13.93], [2.98, -7.09, 14.89], [0.0, -8.5, 14.89], [-5.96, -5.2, 14.89], [-6.89, -4.2, 15.84], [0.94, -6.19, 15.84], [-0.55, -8.79, 17.16], [3.53, -6.8, 17.16], [1.49, -5.9, 18.12], [-7.45, -4.49, 18.12], [-1.49, -7.79, 18.12], [-0.55, -6.8, 19.07], [-5.4, -3.59, 19.07], [2.04, -6.19, 20.39], [0.94, -9.4, 20.39], [0.0, -7.09, 21.35], [2.98, -8.5, 21.35], [0.0, 0.0, 21.35], [-3.91, -4.2, 22.3], [-2.04, -6.19, 22.3], [2.43, -8.79, 23.62], [0.55, -6.8, 23.62], [-1.19, -5.83, 24.67], [-4.53, -4.42, 24.51], [1.47, -7.82, 24.58], [2.49, -6.92, 25.56], [0.58, -8.81, 25.55], [0.77, -6.82, 28.75], [-4.08, -5.52, 27.71], [1.88, -5.39, 27.0], [0.9, -10.82, 29.03], [-5.36, -4.52, 27.15], [-5.69, -3.75, 28.63], [3.58, -5.74, 30.38], [-0.77, -1.22, 42.83], [-0.77, -9.04, 42.83], [-7.49, -5.13, 42.83], [1.46, -2.53, 41.6], [-1.52, -2.53, 40.62], [-0.02, -10.33, 40.12], [-2.25, -3.83, 38.4], [6.68, -6.43, 38.41], [-0.02, -2.53, 38.41], [-0.03, -10.33, 36.75], [1.48, -2.47, 36.2], [-1.54, -2.51, 35.59], [0.5, -9.03, 33.84], [0.63, -1.22, 33.95], [7.22, -5.34, 33.73], [-1.37, -2.67, 32.3], [-9.22, -5.22, 31.46], [3.5, -2.43, 28.08], [-5.24, -3.81, 42.83], [3.7, -6.44, 42.83], [-3.02, -2.53, 42.83], [-3.01, -5.13, 41.6], [-5.98, -5.13, 40.62], [4.44, -7.73, 40.12], [-6.72, -6.43, 38.4], [2.21, -9.03, 38.41], [-4.49, -5.13, 38.41], [4.44, -7.73, 36.75], [-3.0, -5.14, 36.17], [-5.99, -5.03, 35.27], [4.81, -6.45, 33.86], [-3.71, -3.79, 33.98], [2.86, -8.12, 32.97], [-6.41, -5.66, 31.81], [-3.92, -2.99, 31.38], [-3.49, -5.3, 29.84], [3.7, -3.81, 42.83], [-5.24, -6.44, 42.83], [-3.02, -7.73, 42.83], [5.93, -5.13, 41.6], [2.95, -5.13, 40.62], [-4.49, -7.73, 40.12], [2.21, -6.43, 38.4], [2.21, -3.83, 38.41], [4.45, -5.13, 38.41], [-4.49, -7.73, 36.75], [5.92, -5.15, 36.13], [2.94, -5.16, 35.56], [-3.68, -6.43, 33.91], [5.17, -3.83, 33.89], [2.96, -2.42, 33.96], [2.88, -4.85, 32.19], [-4.31, -7.82, 31.62], [5.71, -5.25, 30.5], [-0.77, -6.41, 42.83], [-0.77, -3.84, 42.83], [1.44, -5.13, 42.83], [1.46, -7.73, 41.6], [-1.52, -7.73, 40.62], [-0.02, -5.13, 40.12], [-2.25, -9.03, 38.4], [-2.26, -6.43, 38.41], [-0.02, -7.72, 38.41], [-0.03, -5.13, 36.75], [1.54, -7.78, 36.11], [-1.51, -7.77, 35.46], [0.75, -3.84, 34.06], [0.95, -6.46, 33.87], [-1.41, -5.23, 33.99], [-1.43, -7.6, 31.99], [0.14, -5.08, 31.7], [2.42, -7.5, 30.06]], "largest_force_eV_per_A": 0.063}, "notes_on_the_results": {"warnings": ["The Fermi level has reached r²SCAN's own conduction band, whose carriers hold it back, so the barriers are less sure. The edges are read just behind the relaxed atoms.", "A negative barrier's size isn't reliable, since the edges were corrected after the charge had settled, and the k-mesh misses the band's extremum. It means that there is little or no barrier, and that the other is about the gap.", "The joined cell has rearranged, moving an atom of Ag in Ag₂SeO₄ by 3.2 Å and an atom of Y in YPt₂ by 3.5 Å, and another search could end elsewhere.", "The crystals have begun to react or mix, and the values include that. These atoms have lost at least half of their shortest bonds to their own crystal, and are bonded to the other: 3 O of Ag₂SeO₄ (from Se to Y), 3 Ag of Ag₂SeO₄ (from O to Pt), 1 Se of Ag₂SeO₄ (from O to Pt) and 1 Y of YPt₂ (from Pt to O)."]}, "run_times": ["structure search with the learned potential PET-MAD and D3 (219 atoms): 1,154 s on 16 vCPUs (AMD EPYC).", "r²SCAN+rVV10 potentials and edges of a bulk crystal in our DFT code (14 atoms): 7 s on 16 vCPUs (AMD EPYC).", "HSE06 band edges of a bulk crystal in our DFT code (14 atoms): 20 s on 16 vCPUs (AMD EPYC).", "r²SCAN+rVV10 relaxation of a slab in our DFT code, 5 runs (72 to 219 atoms): 58 to 3,881 s each on 16 vCPUs (AMD EPYC, Intel Xeon).", "r²SCAN+rVV10 single point of a slab in our DFT code, 2 runs (219 atoms): 585 to 986 s each on 60 vCPUs (Intel Xeon).", "r²SCAN+rVV10 single point of a slab in our DFT code, 2 runs (72 to 147 atoms): 87 to 237 s each on 16 vCPUs (AMD EPYC).", "r²SCAN+rVV10 relaxation of a slab in our DFT code (72 atoms): 204 s on 16 vCPUs (AMD EPYC).", "r²SCAN+rVV10 single point of a slab in our DFT code (72 atoms): 322 s on 16 vCPUs (AMD EPYC)."]}